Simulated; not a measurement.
{"formula": "Y5SiBi2", "space_group": "Pnma", "property": "orbital make-up of the electronic states", "method": {"name": "r²SCAN+rVV10, with Löwdin's projections of the states", "program": "our DFT code", "known_error": "In our tests on 61 crystals, our DFT code and VASP agreed within 0.05 eV on a centre and 1 point on a share nine times in ten, but another choice of orbitals often changes a share by 10 to 60% of itself, and typically moves a centre by 0.1 eV, or by 0.3 for an early metal's d and 0.7 for a metal's p."}, "notes": ["Our DFT code projects the states on free atoms' orbitals, made orthogonal by Löwdin's method, and our own script averages over energy, so counts and shares are approximate.", "A shell's centre is the mean energy of the middle 80% of its filled states, over all its element's atoms, and its marks are the means around their 10% and 90% points. Its count includes its share of the bonds, so a formally empty shell has one too.", "Energies are from the Fermi level, and states are counted down to −17 eV. A shell may have gaps between its marks, so its centre is a mean and needn't be a level. Weight in a distant band can pull a mark far out, and the centre too.", "Densities of states are of both spins, and are converged to about 5%, except beside narrow peaks and in dips. Those at the Fermi level are averaged over about 0.1 eV, so beside a steep edge they take in its tail.", "The rest of the states lies in shells that aren't named, such as most elements' outer s, or in no orbital, as between the atoms. Most metals' empty p shells aren't projected on, so their neighbours' counts and shares take in part of that weight.", "The d shell of Y is wide enough to take in part of the neighbours' states, so its weight in the filled states and at the Fermi level can be too high.", "These states are calculated without spin–orbit coupling, which would split Bi 6p."], "caution": "The crystal's structure or ground state is in some doubt; see the notes after the results.", "values": {"filled_shells": {"Y 4d": {"electrons_per_atom": 2.1, "centre_eV": -1.79, "lower_mark_eV": null, "upper_mark_eV": -0.2}, "Si 3p": {"electrons_per_atom": 3.2, "centre_eV": -2.13, "lower_mark_eV": -3.6, "upper_mark_eV": -1.4}, "Bi 6s": {"electrons_per_atom": 1.6, "centre_eV": -11.4, "lower_mark_eV": -11.7, "upper_mark_eV": -10.8}, "Bi 6p": {"electrons_per_atom": 3.8, "centre_eV": -2.99, "lower_mark_eV": -4.2, "upper_mark_eV": -1.8}}, "states_at_the_fermi_level_per_eV_per_atom": 0.7, "mean_states_per_eV_per_atom_in_ranges_from_the_fermi_level": {"−1.5 to 0 eV": 0.43, "−0.3 to 0 eV": 0.9, "0 to 0.3 eV": 0.68, "0 to 1.5 eV": 0.7}, "shares_at_the_fermi_level_percent": {"Y 4d": 86, "Si 3p": 3, "Bi 6p": 2, "the rest": 8}, "states_at_the_fermi_level_per_eV_per_atom_of_its_element": {"Y 4d": 0.97, "Si 3p": 0.16, "Bi 6s": 0.005, "Bi 6p": 0.066}}, "structure": {"cell": {"a": 12.091, "b": 9.131, "c": 8.04}, "sites": [["Y", "4c", 0.0008, 0.25, 0.04], ["Y", "4c", 0.2104, 0.25, 0.3399], ["Y", "4c", 0.296, 0.25, 0.864], ["Y", "8d", 0.0645, 0.0515, 0.6812], ["Si", "4c", 0.4803, 0.25, 0.0838], ["Bi", "8d", 0.1729, 0.5095, 0.0695]], "relaxed_in": "r²SCAN+rVV10", "starting_structure": "a guess, made by putting other elements into another crystal's structure, and relaxing or resizing it with learned potentials"}, "ground_state": {"method": "r²SCAN+rVV10", "program": "our DFT code", "energy_above_hull_meV_per_atom": 0, "magnetic_order": "ferromagnetic", "kind_of_order_is_decided_in_this_method": false}, "notes_on_the_results": {"notes": ["Part of Y 4d lies far down, among the s bands, which pull its lower mark down to −5.9 eV, so that isn't given as a value.", "Within 1.5 eV of the Fermi level the density of states, per eV and atom and averaged over about 0.1 eV, is highest (0.98) at −0.40 eV. Unaveraged, it is under 0.002, as in a gap or a very light band, from about −1.31 to −1.01 eV.", "The remaining notes are on the crystal's structure and ground state.", "The magnetic order is undecided, since the lowest states are too close to rank with confidence. DFT often gives a metal weak moments that the real one lacks, so this one's may not be real."]}, "run_times": {"this_property": ["Our DFT code, r²SCAN+rVV10 single point with density of states (32 atoms, 60 k-points, 384-point k-mesh for the density of states, spin-polarised): 16 min on 16 vCPUs (Intel Xeon)."]}}